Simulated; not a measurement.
{"formula": "Sr2PdCmO6", "space_group": "P2_1/c", "property": "orbital make-up of the electronic states", "method": {"name": "r²SCAN, with Löwdin's projections of the states", "program": "our DFT code", "known_error": "In our tests on 61 crystals, our DFT code and VASP agreed within 0.05 eV on a centre and 1 point on a share nine times in ten, but another choice of orbitals often changes a share by 10 to 60% of itself, and typically moves a centre by 0.1 eV, or by 0.3 for an early metal's d and 0.7 for a metal's p."}, "notes": ["Our DFT code projects the states on free atoms' orbitals, made orthogonal by Löwdin's method, and our own script averages over energy, so counts and shares are approximate.", "A shell's centre is the mean energy of the middle 80% of its filled states, over all its element's atoms, and its marks are the means around their 10% and 90% points. Its count includes its share of the bonds, so a formally empty shell has one too.", "What a shell has below the lowest energy that is counted, as in the 2s bands of N, O and F, is left out, so its count can be short.", "Energies are from the Fermi level, and states are counted down to −12 eV. A shell may have gaps between its marks, so its centre is a mean and needn't be a level. Weight in a distant band can pull a mark far out, and the centre too.", "In reality the 5f states of Cm are much changed by spin–orbit coupling and by correlation, which are left out, so their figures are only a rough guide.", "Densities of states are of both spins, and are converged to about 5%, except beside narrow peaks and in dips. Those at the Fermi level are averaged over about 0.1 eV, so beside a steep edge they take in its tail.", "The rest of the states lies in shells that aren't named, such as most elements' outer s, or in no orbital, as between the atoms. Most metals' empty p shells aren't projected on, so their neighbours' counts and shares take in part of that weight.", "The empty d shell of Sr is projected on for the shares, and not for the counts.", "The d shells of Sr and Cm are wide enough to take in part of the neighbours' states, so their weight in the filled states and at the Fermi level can be too high.", "The remaining notes are on the crystal's structure and ground state.", "Nearly all the compounds of Cm from which the hull is built are copies of like elements' compounds, so a missing competing phase is likelier than usual.", "Without a U, r²SCAN can turn an insulating oxide or halide with moments into a metal.", "r²SCAN can choose the wrong magnetic order in a metal."], "structure": {"cell": {"a": 5.839, "b": 5.831, "c": 9.952, "beta": 125.1}, "sites": [["Sr", "4e", 0.2384, 0.0334, 0.7472], ["Pd", "2a", 0, 0, 0], ["Cm", "2d", 0.5, 0, 0.5], ["O", "4e", 0.1656, 0.227, 0.4609], ["O", "4e", 0.2308, 0.7076, 0.4598], ["O", "4e", 0.3159, 0.017, 0.2396]], "relaxed_in": "r²SCAN", "starting_structure": "a guess, made by putting other elements into another crystal's structure, with its cell estimated from like compounds, by learned potentials and a fit to DFT's volumes"}, "values": {"filled_shells": {"Pd 4d": {"electrons_per_atom": 7.8, "centre_eV": -3.86, "lower_mark_eV": -5.7, "upper_mark_eV": -0.8}, "Cm 6d": {"electrons_per_atom": 1.5, "centre_eV": -3.34, "lower_mark_eV": -5.4, "upper_mark_eV": -1.8}, "Cm 5f": {"electrons_per_atom": 6.9, "centre_eV": -1.89, "lower_mark_eV": -3.3, "upper_mark_eV": -0.5}, "O 2p": {"electrons_per_atom": 4.9, "centre_eV": -2.68, "lower_mark_eV": -5.1, "upper_mark_eV": -0.9}}, "states_at_the_fermi_level_per_eV_per_atom": 0.4, "mean_states_per_eV_per_atom_in_ranges_from_the_fermi_level": {"−1.5 to 0 eV": 0.78, "−0.3 to 0 eV": 0.43, "0 to 0.3 eV": 0.32, "0 to 1.5 eV": 0.068}, "shares_at_the_fermi_level_percent": {"O 2p": 47, "Cm 5f": 39, "Pd 4d": 8, "Sr 4d": 1, "the rest": 4}, "states_at_the_fermi_level_per_eV_per_atom_of_its_element": {"Sr 4d": 0.017, "Pd 4d": 0.34, "Cm 6d": 0.015, "Cm 5f": 1.57, "O 2p": 0.31}}, "ground_state": {"method": "r²SCAN", "program": "our DFT code", "energy_above_hull_meV_per_atom": 20, "magnetic_order": "ferromagnetic"}, "notes_on_the_results": {"notes": ["Within 1.5 eV of the Fermi level the density of states, per eV and atom and averaged over about 0.1 eV, is highest (1.21) at −1.35 eV. Unaveraged, it is under 0.002, as in a gap or a very light band, from about +0.37 to +1.42 eV."]}, "run_times": {"this_property": ["Our DFT code, r²SCAN single point with density of states, 2 runs (20 atoms, 180 k-points, 968-point k-mesh for the density of states, spin-polarised): 3.4 to 3.9 min each on 16 vCPUs (Intel Xeon).", "Of these, the runs added for the analysis of the shells (methods run: r²SCAN) used 62 vCPU-minutes.", "Of these, the runs added for the analysis of the Fermi level (methods run: r²SCAN) used 54 vCPU-minutes.", "A calculation may also rest on runs that weren't added for it."]}}